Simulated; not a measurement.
{"property": "the binding of an adsorbed atom to a step, and its effect on the step's energy", "crystal": "fcc Ni", "terrace": "(111)", "step": "the B step (close-packed, with a triangular microfacet)", "guest": "S", "series": ["Adsorbed atoms at the B step (close-packed, with a triangular microfacet) on Ni(111), by the guest", "S adsorbed at steps, by the surface and its step"], "method": "Plane-wave PAW DFT in VASP 6.6.1, in r²SCAN+rVV10, PBEsol and RPBE, with the datasets S and Ni (made for PBE), a cutoff of 400 eV and 0.3 eV of first-order Methfessel–Paxton smearing, from which the energies are extrapolated to none. In rVV10, b is 11.95. PBEsol relaxed the atoms, keeping their symmetry, until no force passed 0.018 eV/Å, with rough real-space projectors and 12 k-points in the whole zone. Each method's energy is a single point on that structure, stretched to the method's own bulk lattice, on 20 k-points in PBEsol and as dense a mesh in the others. The host began ferromagnetic, with collinear spins. The guest began with no moment. The guest's moment is that within its PAW sphere, and is positive along the magnetisation. There is no spin–orbit, zero-point or thermal term. No reconstruction was tried, though some real faces and edges have one. The slab is a (332) vicinal face of 81 atoms, about 5 layers thick with its lowest 39 atoms held, whose terraces are 11.3 Å wide. It has one guest in each 7.3 Å along the steps. All sites share that cell and k-mesh, and the single points have a dipole correction.", "definitions": "The guest was relaxed from 4 hollow, bridge and top sites in the terrace's middle, and from 6 at the step: the hollows beside its edge or its foot, which is the lower terrace's first bare row, and the edge's bridges and tops. Of those starts, 3 were stopped after at most 15 steps, while still moving and over 0.5 eV above the lowest at the same place. Starts that ended alike are listed once, and one that slid to a repeat of a terrace's site nearer to a step is left out, though it can lie lower. Up to three sites at each place, within 0.15 eV of its lowest, then had each method's single point. No vibrations were calculated, so some sites may be saddles. Sites under the surface, at kinks or in place of a host's atom weren't tried, and may lie lower. The binding is the lowest energy in the terrace's middle less the lowest at the step, so a positive one means that the guest gathers at steps. The ratio of occupancies is the Boltzmann factor of that alone, for dilute guests in equilibrium. The change in the step's energy is for moving one guest from the terraces to each 7.3 Å of step. Distances are PBEsol's, with the edge and the terrace's plane taken at the unrelaxed sites, and neighbours' coordinates are along the step, across it towards the lower terrace, and up from the terrace.", "known_errors": "This method missed our check against 30 observations of whether a guest gathers at steps, which asked it to beat always guessing steps. The sign of r²SCAN+rVV10's binding was right in 27 of the 29 that it was run on, and PBEsol's and RPBE's in 28 of 30, exactly as many as by that guess. Every wrong sign was that of a binding within about 0.06 eV of zero, and r²SCAN+rVV10's for Fe in Pt compared unlike magnetic states. The test is weak: only two of the observed guests stay on terraces, several were seen as rows and not as single atoms, and it doesn't test the binding's size. Those counts are for our usual k-mesh. On a denser one, r²SCAN+rVV10's binding of S on Cu(100) goes from just under zero to 0.02 eV, which makes that sign wrong too. The cell's size is the largest numerical error that we found. In PBEsol tests of guests on Cu, Mo and Ru, terraces about 1.5 times as wide moved the binding by 0.01 to 0.12 eV, which is 5 to 40% of those over 0.1 eV. From five to seven layers, that of Cu in Mo ranged from 0.30 to 0.35 eV. From five to eight, that of In in Cu fell from 0.13 to 0.09 eV, though on a denser k-mesh only from 0.11 to 0.10. Denser meshes moved four guests' bindings by at most 0.02 eV (17%), but that of S on a thinner slab of Cu(100) from 0.03 to 0.06 eV. For 40 guests on Cu and Ag that we chose for their sensitivity to the mesh, one 1.4 times as dense each way as our usual one moved the bindings by a median of 0.03 eV and by at most 0.05 eV, and those over 0.1 eV by 4 to 30%. On Al, a mesh 1.7 times as dense each way as our usual one moved them by up to 0.05 eV, which took that of Ag from 0.25 to 0.20 eV (20%). Relaxing in each method moved those of In and O on Cu, which have no spin, by under 0.01 eV (5%). In r²SCAN+rVV10 it lowered that of Mo in Cu, whose moment differs between methods, by 0.03 eV (19%). Randomly moved starts found no lower site in four cases.", "binding_to_the_step_eV": {"r²SCAN+rVV10": 0.36, "PBEsol": 0.46, "RPBE": 0.24}, "agreement": "The methods agree on its sign, and their range is 62% of their mean.", "lowest_at_the_step": {"r²SCAN+rVV10": "site 3", "PBEsol": "site 3", "RPBE": "site 3"}, "check_of_the_k_mesh": "On the relaxations' mesh, which is about 1.5 times as coarse each way, PBEsol's binding changes by +18 meV (4%), and its energies relative to the terrace by up to 18 meV. The values' own mesh usually errs by much less.", "log10_of_the_ratio_of_the_best_step_site's_occupancy_to_the_best_terrace_site's": {"25 °C": {"r²SCAN+rVV10": 6.1, "PBEsol": 7.7, "RPBE": 4.0}, "200 °C": {"r²SCAN+rVV10": 3.8, "PBEsol": 4.8, "RPBE": 2.5}, "400 °C": {"r²SCAN+rVV10": 2.7, "PBEsol": 3.4, "RPBE": 1.8}}, "change_in_the_step's_energy_at_this_coverage_meV_per_ang": {"r²SCAN+rVV10": -49, "PBEsol": -62, "RPBE": -32}, "clean_step_energy_from_thicker_slabs_meV_per_ang": {"r²SCAN+rVV10": 170, "PBEsol": 170, "RPBE": 131}, "sites": [{"site": 1, "place": "on the terrace, in an fcc hollow", "nearest_atoms": "3 Ni of the terrace at 2.11 Å", "above_the_terrace's_plane_ang": 1.55, "energy_relative_to_the_lowest_on_the_terrace_eV": {"r²SCAN+rVV10": 0.0, "PBEsol": 0.0, "RPBE": 0.0}, "moment_muB": {"r²SCAN+rVV10": 0.1, "PBEsol": 0.0, "RPBE": 0.1}, "neighbours_from_the_guest_ang": ["Ni 0.00 -1.47 -1.51", "Ni 1.26 0.72 -1.53", "Ni -1.26 0.72 -1.53", "Ni 0.00 2.83 -1.58", "Ni 2.47 -1.42 -1.58", "Ni -2.47 -1.42 -1.58"]}, {"site": 2, "place": "on the terrace, in an hcp hollow", "nearest_atoms": "3 Ni of the terrace at 2.11 Å", "above_the_terrace's_plane_ang": 1.56, "energy_relative_to_the_lowest_on_the_terrace_eV": {"r²SCAN+rVV10": 0.07, "PBEsol": 0.07, "RPBE": 0.06}, "moment_muB": {"r²SCAN+rVV10": 0.1, "PBEsol": 0.0, "RPBE": 0.1}}, {"site": 3, "place": "at the step", "nearest_atoms": "1 Ni of the foot at 2.18 Å, 2 Ni of the edge at 2.23 Å and 2 Ni of the terrace at 2.27 Å", "beyond_the_edge_ang": 1.86, "above_the_edge_ang": -0.26, "energy_relative_to_the_lowest_on_the_terrace_eV": {"r²SCAN+rVV10": -0.36, "PBEsol": -0.46, "RPBE": -0.24}, "moment_muB": {"r²SCAN+rVV10": 0.1, "PBEsol": 0.0, "RPBE": 0.0}, "neighbours_from_the_guest_ang": ["Ni 0.00 -1.18 -1.83", "Ni 1.24 -1.85 0.17", "Ni -1.24 -1.85 0.17", "Ni 1.23 0.98 -1.63", "Ni -1.23 0.98 -1.63", "Ni 2.48 -1.12 -1.74", "Ni -2.48 -1.12 -1.74"]}, {"site": 4, "place": "at the step, in an fcc hollow", "nearest_atoms": "2 Ni of the edge at 2.11 Å and 1 Ni of the terrace at 2.12 Å", "beyond_the_edge_ang": -0.65, "above_the_edge_ang": 1.51, "energy_above_this_place's_lowest_in_the_relaxations_eV": {"PBEsol": 0.31}, "moment_muB": {"PBEsol": 0.1}}, {"site": 5, "place": "at the step, in an hcp hollow", "nearest_atoms": "1 Ni of the edge at 2.10 Å and 2 Ni of the terrace at 2.12 Å", "beyond_the_edge_ang": -1.32, "above_the_edge_ang": 1.53, "energy_above_this_place's_lowest_in_the_relaxations_eV": {"PBEsol": 0.49}, "moment_muB": {"PBEsol": 0.0}}, {"site": 6, "place": "at the step", "nearest_atoms": "1 Ni of the edge at 1.96 Å", "beyond_the_edge_ang": 0.88, "above_the_edge_ang": 1.56, "energy_above_this_place's_lowest_in_the_relaxations_eV": {"PBEsol": 2.2}, "moment_muB": {"PBEsol": 0.2}}], "clean_slab_in_PBEsol": {"atom_of_the_terrace": {"neighbours_within_2.9_ang": 9, "filled_d_states'_centre_relative_to_the_Fermi_level_eV": -1.81}, "atom_of_the_foot": {"neighbours_within_2.9_ang": 11, "filled_d_states'_centre_relative_to_the_Fermi_level_eV": -2.02}, "atom_of_the_edge": {"neighbours_within_2.9_ang": 7, "filled_d_states'_centre_relative_to_the_Fermi_level_eV": -1.69}}, "bulk_lattices_ang": {"r²SCAN+rVV10": {"a": 3.47}, "PBEsol": {"a": 3.462}, "RPBE": {"a": 3.554}}, "bulk_moments_muB": {"r²SCAN+rVV10": 0.73, "PBEsol": 0.63, "RPBE": 0.66}, "doubts": ["Some of these results are doubtful; see the notes after them."], "notes_on_the_results": {"doubts": ["The single points leave forces of up to 0.56 eV/Å in r²SCAN+rVV10, so relaxing further in that method would change the energy more than usual."]}, "run_times": ["r²SCAN+rVV10 fit of a bulk lattice, in VASP (1 atoms): 470 s on 16 vCPUs (AMD EPYC).", "PBEsol fit of a bulk lattice, in VASP (1 atoms): 123 s on 16 vCPUs (AMD EPYC).", "RPBE fit of a bulk lattice, in VASP (1 atoms): 62 s on 16 vCPUs (Intel Xeon).", "PBEsol relaxation of a slab, in VASP, which ended unfinished (27 atoms): 1,734 s on 16 vCPUs (Intel Xeon).", "PBEsol relaxation of a slab, in VASP (27 atoms): 372 s on 16 vCPUs (AMD EPYC).", "PBEsol relaxation of a slab, in VASP, 7 runs (82 atoms): 2,234 to 5,318 s each on 32 vCPUs (AMD EPYC, Intel Xeon).", "PBEsol relaxation of a slab, in VASP, which ended unfinished, 4 runs (82 atoms): 3,610 to 4,521 s each on 32 vCPUs (AMD EPYC).", "PBEsol single point of a slab, in VASP, 5 runs (81 to 82 atoms): 2,513 to 7,608 s each on 32 vCPUs (AMD EPYC).", "r²SCAN+rVV10 single point of a slab, in VASP, 3 runs (82 atoms): 5,182 to 8,101 s each on 32 vCPUs (AMD EPYC, Intel Xeon).", "RPBE single point of a slab, in VASP, 3 runs (82 atoms): 4,845 to 6,186 s each on 32 vCPUs (AMD EPYC)."]}